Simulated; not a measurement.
{"formula": "Sr6MnN5", "space_group": "P6_3/mcm", "property": "orbital make-up of the electronic states", "method": {"name": "r²SCAN, with Löwdin's projections of the states", "program": "our DFT code", "known_error": "In our tests on 61 crystals, our DFT code and VASP agreed within 0.05 eV on a centre and 1 point on a share nine times in ten, but another choice of orbitals often changes a share by 10 to 60% of itself, and typically moves a centre by 0.1 eV, or by 0.3 for an early metal's d and 0.7 for a metal's p."}, "notes": ["Our DFT code projects the states on free atoms' orbitals, made orthogonal by Löwdin's method, and our own script averages over energy, so counts and shares are approximate.", "A shell's centre is the mean energy of the middle 80% of its filled states, over all its element's atoms, and its marks are the means around their 10% and 90% points. Its count includes its share of the bonds, so a formally empty shell has one too.", "What a shell has below the lowest energy that is counted, as in the 2s bands of N, O and F, is left out, so its count can be short.", "Energies are from the valence-band top, and states are counted down to −12 eV. A shell may have gaps between its marks, so its centre is a mean and needn't be a level. Weight in a distant band can pull a mark far out, and the centre too.", "The shares of the highest filled and the lowest empty state are means over any states that are degenerate with them. Those within 0.3 eV can differ, since a flatter band nearby can outweigh that state.", "The rest of the states lies in shells that aren't named, such as most elements' outer s, or in no orbital, as between the atoms. Most metals' empty p shells aren't projected on, so their neighbours' counts and shares take in part of that weight.", "The empty d shell of Sr is projected on for the shares, and not for the counts.", "The d shell of Sr is wide enough to take in part of the neighbours' states, so its weight in the filled states can be too high.", "The remaining notes are on the crystal's structure and ground state.", "r²SCAN can choose the wrong magnetic order, or give one to a crystal that really has none."], "caution": "The crystal's structure or ground state is in some doubt; see the notes after the results.", "values": {"filled_shells": {"Mn 3d": {"electrons_per_atom": 5.4, "centre_eV": -2.43, "lower_mark_eV": -4.1, "upper_mark_eV": -0.1}, "N 2p": {"electrons_per_atom": 4.7, "centre_eV": -1.95, "lower_mark_eV": -3.6, "upper_mark_eV": -0.8}}, "shares_within_0.3_eV_of_the_valence_band_top_percent": {"Mn 3d": 42, "N 2p": 42, "Sr 4d": 12, "the rest": 3}, "shares_within_0.3_eV_of_the_conduction_band_bottom_percent": {"Sr 4d": 44, "Mn 3d": 21, "N 2p": 20, "the rest": 14}, "shares_of_the_highest_filled_state_percent": {"N 2p": 46, "Mn 3d": 41, "Sr 4d": 9, "the rest": 3}, "shares_of_the_lowest_empty_state_percent": {"Sr 4d": 42, "Mn 3d": 27, "N 2p": 20, "the rest": 11}}, "structure": {"cell": {"a": 6.593, "c": 13.14}, "sites": [["Sr", "12k", 0.3943, 0, 0.1202], ["Mn", "2a", 0, 0, 0.25], ["N", "4d", "1/3", "2/3", 0], ["N", "6g", 0.7293, 0, 0.25]], "relaxed_in": "r²SCAN", "starting_structure": "a guess, made by putting other elements into another crystal's structure, and relaxing or resizing it with learned potentials"}, "ground_state": {"method": "r²SCAN", "program": "our DFT code", "energy_above_hull_meV_per_atom": 11, "magnetic_order": "antiferromagnetic"}, "notes_on_the_results": {"notes": ["The remaining notes are on the crystal's structure and ground state.", "Without a U, the gap in r²SCAN of a compound with moments on an open d shell can be several times too narrow."]}, "run_times": {"this_property": ["Our DFT code, r²SCAN single point with density of states, 2 runs (48 atoms, 36 k-points, 225-point k-mesh for the density of states, spin-polarised): 3.8 to 4.1 min each on 16 vCPUs (AMD EPYC).", "Of these, the runs added for the analysis of the shells (methods run: r²SCAN) used 65 vCPU-minutes.", "Of these, the runs added for the analysis of the band edges (methods run: r²SCAN) used 60 vCPU-minutes.", "A calculation may also rest on runs that weren't added for it."]}}